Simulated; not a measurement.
{"series": "Clusters of 3 atoms on bare β-Mo₂N(001)", "what_changes": "the metal", "about": "These values are gathered from the members' own records, and the series may have further members that aren't given here. A pair of members is compared in the methods that have both. The methods disagree on it if two put it in opposite orders, each by more than any stated margin, and it's otherwise too close to tell if one is within that margin. Signs are counted likewise. A percentage is null where the mean size is within the margin. Agreement between methods doesn't show that they're right.", "quantities": [{"quantity": "binding per atom, against lone adatoms, in eV", "methods_and_checks": ["Slab DFT in our DFT code, on the lowest flat and heaped clusters that a search with learned potentials and DFT found. Each semilocal method relaxed those, and any hybrid's or VASP's values are single points. A positive binding is a gain. One that breaks or much stretches a bond of the slab counts as reacted, and is used only where no other was found, or where most clusters react. A cluster is heaped if an atom sits on top of others, or stands over 1.2 Å above one and clearly further from the slab, so an upright one counts. Any other is called flat, and can be tilted, puckered or even three-dimensional. Either may be a saddle. This method missed our own marks against measurements. In r²SCAN+rVV10, dimers' binding on metals had a median error of 47% (0.09 eV; always guessing the measured median gives 34%), too strong in 6 of 14, with the right sign in 10 of 11 changes over 0.1 eV. Lone atoms' binding, nearly all on metals, had a median error of 26% (0.53 eV; always guessing the measured median gives 15%), too strong in 21 of 26, with the right sign in 48 of 62 changes over 0.1 eV. Whether the flat cluster of six is the lower gave the observed wetting in 50 of 59 pairs, and wrongly said 'wets' in 9 and 'does not wet' in 0, while guessing that metals alone are wetted gets 50. No nitride, silica or passivated face was among these. The search can miss a form's lowest cluster, and the slab, its mesh or a sheet's cell can be too small. A search of twice the effort from another seed, on 25 random pairs whose surface mostly stays intact, ended over 0.1 eV lower for 8 of 129 structures and as much higher for 1 (by at most 1.2 eV, or 11% of that one's binding against free atoms). It found 6 forms that the first hadn't, and missed 3. With a denser mesh (and a metal one layer thicker) or a wider sheet, the binding per atom of 12 clusters of four against free atoms moved by at most 0.09 eV (2%). Heaped less flat moved by at most 0.11 eV (10% of its mean size), but for one case whose new search missed the lowest heap, by 2.0 eV."], "members": [{"member": "Ag", "note": "Its own record lists doubts.", "PBEsol": -0.08, "r²SCAN+rVV10": -0.03, "RPBE": -0.1}, {"member": "Al", "note": "Its own record lists doubts.", "PBEsol": 0.15, "r²SCAN+rVV10": 0.21, "RPBE": 0.18}, {"member": "Au", "note": "Its flat form's atoms differ in height by 1.0 Å, so that form isn't a level layer. Its heaped form is an upright chain, and not a compact mound. Its own record lists doubts.", "PBEsol": -0.2, "r²SCAN+rVV10": -0.19, "RPBE": -0.23}, {"member": "Bi", "note": "Its own record lists doubts.", "PBEsol": -0.45, "r²SCAN+rVV10": -0.48, "RPBE": -0.41}, {"member": "Co", "note": "A reacted structure lies 0.8 eV lower in PBEsol. Its own record lists doubts.", "PBEsol": 0.21, "r²SCAN+rVV10": 0.23, "RPBE": 0.19}, {"member": "Cu", "note": "Its own record lists doubts.", "PBEsol": 0.0, "r²SCAN+rVV10": 0.06, "RPBE": 0.0}, {"member": "In", "note": "Its own record lists doubts.", "PBEsol": 0.07, "r²SCAN+rVV10": 0.13, "RPBE": 0.09}, {"member": "Ir", "note": "A reacted structure lies 1.4 eV lower in PBEsol. Its own record lists doubts.", "PBEsol": 0.01, "r²SCAN+rVV10": 0.01, "RPBE": -0.1}, {"member": "Mg", "note": "Its own record lists doubts.", "PBEsol": 0.22, "r²SCAN+rVV10": 0.25, "RPBE": 0.25}, {"member": "Mn", "note": "A reacted structure lies 0.7 eV lower in PBEsol. Its own record lists doubts.", "PBEsol": 0.24, "r²SCAN+rVV10": 0.28, "RPBE": 0.24}, {"member": "Mo", "note": "Its own record lists doubts.", "PBEsol": 0.57, "r²SCAN+rVV10": 0.64, "RPBE": 0.68}, {"member": "Nb", "note": "A reacted structure lies 0.5 eV lower in PBEsol. Its own record lists doubts.", "PBEsol": 0.44, "r²SCAN+rVV10": 0.52, "RPBE": 0.55}, {"member": "Ni", "note": "A reacted structure lies 0.5 eV lower in PBEsol. Its own record lists doubts.", "PBEsol": 0.1, "r²SCAN+rVV10": 0.16, "RPBE": 0.09}, {"member": "Pd", "note": "Its own record lists doubts.", "PBEsol": -0.19, "r²SCAN+rVV10": -0.17, "RPBE": -0.25}, {"member": "Pt", "note": "Its flat form's atoms differ in height by 1.0 Å, so that form isn't a level layer. A reacted structure lies 0.6 eV lower in PBEsol. Its own record lists doubts.", "PBEsol": -0.22, "r²SCAN+rVV10": -0.22, "RPBE": -0.29}, {"member": "Re", "note": "A reacted structure lies 1.7 eV lower in PBEsol. Its own record lists doubts.", "PBEsol": 0.66, "r²SCAN+rVV10": 0.66, "RPBE": 0.63}, {"member": "Rh", "note": "A reacted structure lies 0.8 eV lower in PBEsol. Its own record lists doubts.", "PBEsol": -0.08, "r²SCAN+rVV10": -0.09, "RPBE": -0.19}, {"member": "Ru", "note": "A reacted structure lies 1.2 eV lower in PBEsol. Its own record lists doubts.", "PBEsol": 0.24, "r²SCAN+rVV10": 0.15, "RPBE": 0.07}, {"member": "Sb", "note": "Its own record lists doubts.", "PBEsol": -0.61, "r²SCAN+rVV10": -0.65, "RPBE": -0.59}, {"member": "Sn", "note": "Its own record lists doubts.", "PBEsol": -0.17, "r²SCAN+rVV10": -0.17, "RPBE": -0.12}, {"member": "Ta", "note": "A reacted structure lies 1.0 eV lower in PBEsol. Its own record lists doubts.", "PBEsol": 0.4, "r²SCAN+rVV10": 0.51, "RPBE": 0.52}, {"member": "Ti", "note": "In r²SCAN+rVV10 and RPBE its lone adatom is another, from a wider search. Its own record lists doubts.", "PBEsol": 0.36, "r²SCAN+rVV10": 0.39, "RPBE": 0.42}, {"member": "W", "note": "Its own record lists doubts.", "PBEsol": 0.56, "r²SCAN+rVV10": 0.69, "RPBE": 0.64}, {"member": "Zn", "note": "Its own record lists doubts.", "PBEsol": -0.04, "r²SCAN+rVV10": 0.01, "RPBE": 0.0}], "agreement": {"margin": 0.04, "r²SCAN+rVV10 against PBEsol": {"on_each_member's_sign": {"agree": 20, "disagree": 0, "too_close_to_tell": 4}, "on_each_pair's_order": {"agree": 247, "disagree": 1, "too_close_to_tell": 28}, "mean_difference": 0.0296, "mean_absolute_difference_as_percent_of_the_mean_size": 16.7, "mean_absolute_difference_in_changes_between_members_as_percent_of_their_mean_size": 14.8}, "RPBE against PBEsol": {"on_each_member's_sign": {"agree": 21, "disagree": 0, "too_close_to_tell": 3}, "on_each_pair's_order": {"agree": 244, "disagree": 4, "too_close_to_tell": 28}, "mean_difference": 0.00333, "mean_absolute_difference_as_percent_of_the_mean_size": 21.4, "mean_absolute_difference_in_changes_between_members_as_percent_of_their_mean_size": 22.4}}}, {"quantity": "energy per atom over the bulk metal, in eV", "methods_and_checks": ["Slab DFT in our DFT code, on the lowest flat and heaped clusters that a search with learned potentials and DFT found. Each semilocal method relaxed those, and any hybrid's or VASP's values are single points. A positive binding is a gain. One that breaks or much stretches a bond of the slab counts as reacted, and is used only where no other was found, or where most clusters react. A cluster is heaped if an atom sits on top of others, or stands over 1.2 Å above one and clearly further from the slab, so an upright one counts. Any other is called flat, and can be tilted, puckered or even three-dimensional. Either may be a saddle. This method missed our own marks against measurements. In r²SCAN+rVV10, dimers' binding on metals had a median error of 47% (0.09 eV; always guessing the measured median gives 34%), too strong in 6 of 14, with the right sign in 10 of 11 changes over 0.1 eV. Lone atoms' binding, nearly all on metals, had a median error of 26% (0.53 eV; always guessing the measured median gives 15%), too strong in 21 of 26, with the right sign in 48 of 62 changes over 0.1 eV. Whether the flat cluster of six is the lower gave the observed wetting in 50 of 59 pairs, and wrongly said 'wets' in 9 and 'does not wet' in 0, while guessing that metals alone are wetted gets 50. No nitride, silica or passivated face was among these. The search can miss a form's lowest cluster, and the slab, its mesh or a sheet's cell can be too small. A search of twice the effort from another seed, on 25 random pairs whose surface mostly stays intact, ended over 0.1 eV lower for 8 of 129 structures and as much higher for 1 (by at most 1.2 eV, or 11% of that one's binding against free atoms). It found 6 forms that the first hadn't, and missed 3. With a denser mesh (and a metal one layer thicker) or a wider sheet, the binding per atom of 12 clusters of four against free atoms moved by at most 0.09 eV (2%). Heaped less flat moved by at most 0.11 eV (10% of its mean size), but for one case whose new search missed the lowest heap, by 2.0 eV."], "members": [{"member": "Ag", "note": "Its own record lists doubts.", "PBEsol": 0.27, "r²SCAN+rVV10": 0.37, "RPBE": 0.16}, {"member": "Al", "note": "Its own record lists doubts.", "PBEsol": -0.5, "r²SCAN+rVV10": -0.54, "RPBE": -0.25}, {"member": "Au", "note": "Its flat form's atoms differ in height by 1.0 Å, so that form isn't a level layer. Its heaped form is an upright chain, and not a compact mound. Its own record lists doubts.", "PBEsol": -0.04, "r²SCAN+rVV10": 0.02, "RPBE": -0.22}, {"member": "Co", "note": "A reacted structure lies 0.8 eV lower in PBEsol. Its own record lists doubts.", "PBEsol": 0.89, "r²SCAN+rVV10": 0.9, "RPBE": 0.97}, {"member": "Cu", "note": "Its own record lists doubts.", "PBEsol": 0.45, "r²SCAN+rVV10": 0.54, "RPBE": 0.41}, {"member": "Ir", "note": "A reacted structure lies 1.4 eV lower in PBEsol. Its own record lists doubts.", "PBEsol": 1.15, "r²SCAN+rVV10": 1.15, "RPBE": 0.97}, {"member": "Mg", "note": "Its own record lists doubts.", "PBEsol": -0.34, "r²SCAN+rVV10": -0.3, "RPBE": -0.07}, {"member": "Mo", "note": "Its own record lists doubts.", "PBEsol": 1.69, "r²SCAN+rVV10": 1.74, "RPBE": 1.69}, {"member": "Nb", "note": "A reacted structure lies 0.5 eV lower in PBEsol. Its own record lists doubts.", "PBEsol": 1.18, "r²SCAN+rVV10": 1.15, "RPBE": 1.23}, {"member": "Ni", "note": "A reacted structure lies 0.5 eV lower in PBEsol. Its own record lists doubts.", "PBEsol": 0.5, "r²SCAN+rVV10": 0.64, "RPBE": 0.52}, {"member": "Pd", "note": "Its own record lists doubts.", "PBEsol": 0.17, "r²SCAN+rVV10": 0.22, "RPBE": 0.01}, {"member": "Pt", "note": "Its flat form's atoms differ in height by 1.0 Å, so that form isn't a level layer. A reacted structure lies 0.6 eV lower in PBEsol. Its own record lists doubts.", "PBEsol": 0.21, "r²SCAN+rVV10": 0.2, "RPBE": -0.01}, {"member": "Re", "note": "A reacted structure lies 1.7 eV lower in PBEsol. Its own record lists doubts.", "PBEsol": 2.1, "r²SCAN+rVV10": 2.17, "RPBE": 2.13}, {"member": "Rh", "note": "A reacted structure lies 0.8 eV lower in PBEsol. Its own record lists doubts.", "PBEsol": 0.74, "r²SCAN+rVV10": 0.74, "RPBE": 0.58}, {"member": "Ru", "note": "A reacted structure lies 1.2 eV lower in PBEsol. Its own record lists doubts.", "PBEsol": 1.46, "r²SCAN+rVV10": 1.47, "RPBE": 1.41}, {"member": "Ta", "note": "A reacted structure lies 1.0 eV lower in PBEsol. Its own record lists doubts.", "PBEsol": 1.46, "r²SCAN+rVV10": 1.51, "RPBE": 1.55}, {"member": "Ti", "note": "In r²SCAN+rVV10 and RPBE its lone adatom is another, from a wider search. Its own record lists doubts.", "PBEsol": 0.33, "r²SCAN+rVV10": 0.26, "RPBE": 0.5}, {"member": "W", "note": "Its own record lists doubts.", "PBEsol": 2.21, "r²SCAN+rVV10": 2.34, "RPBE": 2.3}, {"member": "Zn", "note": "Its own record lists doubts.", "PBEsol": -0.16, "r²SCAN+rVV10": -0.12, "RPBE": -0.09}], "agreement": {"margin": 0.04, "r²SCAN+rVV10 against PBEsol": {"on_each_member's_sign": {"agree": 18, "disagree": 0, "too_close_to_tell": 1}, "on_each_pair's_order": {"agree": 166, "disagree": 1, "too_close_to_tell": 4}, "mean_difference": 0.0363, "mean_absolute_difference_as_percent_of_the_mean_size": 6.2, "mean_absolute_difference_in_changes_between_members_as_percent_of_their_mean_size": 6.9}, "RPBE against PBEsol": {"on_each_member's_sign": {"agree": 16, "disagree": 0, "too_close_to_tell": 3}, "on_each_pair's_order": {"agree": 161, "disagree": 3, "too_close_to_tell": 7}, "mean_difference": 0.00105, "mean_absolute_difference_as_percent_of_the_mean_size": 14.0, "mean_absolute_difference_in_changes_between_members_as_percent_of_their_mean_size": 17.9}}}, {"quantity": "heaped less flat, for the whole cluster (positive if flat is lower), in eV", "methods_and_checks": ["Slab DFT in our DFT code, on the lowest flat and heaped clusters that a search with learned potentials and DFT found. Each semilocal method relaxed those, and any hybrid's or VASP's values are single points. A positive binding is a gain. One that breaks or much stretches a bond of the slab counts as reacted, and is used only where no other was found, or where most clusters react. A cluster is heaped if an atom sits on top of others, or stands over 1.2 Å above one and clearly further from the slab, so an upright one counts. Any other is called flat, and can be tilted, puckered or even three-dimensional. Either may be a saddle. This method missed our own marks against measurements. In r²SCAN+rVV10, dimers' binding on metals had a median error of 47% (0.09 eV; always guessing the measured median gives 34%), too strong in 6 of 14, with the right sign in 10 of 11 changes over 0.1 eV. Lone atoms' binding, nearly all on metals, had a median error of 26% (0.53 eV; always guessing the measured median gives 15%), too strong in 21 of 26, with the right sign in 48 of 62 changes over 0.1 eV. Whether the flat cluster of six is the lower gave the observed wetting in 50 of 59 pairs, and wrongly said 'wets' in 9 and 'does not wet' in 0, while guessing that metals alone are wetted gets 50. No nitride, silica or passivated face was among these. The search can miss a form's lowest cluster, and the slab, its mesh or a sheet's cell can be too small. A search of twice the effort from another seed, on 25 random pairs whose surface mostly stays intact, ended over 0.1 eV lower for 8 of 129 structures and as much higher for 1 (by at most 1.2 eV, or 11% of that one's binding against free atoms). It found 6 forms that the first hadn't, and missed 3. With a denser mesh (and a metal one layer thicker) or a wider sheet, the binding per atom of 12 clusters of four against free atoms moved by at most 0.09 eV (2%). Heaped less flat moved by at most 0.11 eV (10% of its mean size), but for one case whose new search missed the lowest heap, by 2.0 eV."], "members": [{"member": "Au", "note": "Its flat form's atoms differ in height by 1.0 Å, so that form isn't a level layer. Its heaped form is an upright chain, and not a compact mound. Its own record lists doubts.", "PBEsol": 3.15, "r²SCAN+rVV10": 3.23, "RPBE": 1.95}, {"member": "In", "note": "Its own record lists doubts.", "PBEsol": 0.75, "r²SCAN+rVV10": 0.86, "RPBE": 0.4}, {"member": "Ir", "note": "A reacted structure lies 1.4 eV lower in PBEsol. Its own record lists doubts.", "PBEsol": 0.35, "r²SCAN+rVV10": 0.16, "RPBE": -0.41}, {"member": "Pt", "note": "Its flat form's atoms differ in height by 1.0 Å, so that form isn't a level layer. A reacted structure lies 0.6 eV lower in PBEsol. Its own record lists doubts.", "PBEsol": 1.92, "r²SCAN+rVV10": 1.92, "RPBE": 1.63}, {"member": "Re", "note": "A reacted structure lies 1.7 eV lower in PBEsol. Its own record lists doubts.", "PBEsol": 1.8, "r²SCAN+rVV10": 1.49, "RPBE": 1.16}, {"member": "Ru", "note": "A reacted structure lies 1.2 eV lower in PBEsol. Its own record lists doubts.", "PBEsol": 1.86, "r²SCAN+rVV10": 1.55, "RPBE": 1.3}, {"member": "Zn", "note": "Its own record lists doubts.", "PBEsol": 1.55, "RPBE": 0.95}], "agreement": {"margin": 0.05, "all methods": {"on_each_member's_sign": {"agree": 6, "disagree": 1}, "on_each_pair's_order": {"agree": 21, "disagree": 0}}, "RPBE against PBEsol": {"on_each_member's_sign": {"agree": 6, "disagree": 1}, "on_each_pair's_order": {"agree": 21, "disagree": 0}, "mean_difference": -0.629, "mean_absolute_difference_as_percent_of_the_mean_size": 38.7, "mean_absolute_difference_in_changes_between_members_as_percent_of_their_mean_size": 32.9}, "r²SCAN+rVV10 against PBEsol": {"on_each_member's_sign": {"agree": 6, "disagree": 0}, "on_each_pair's_order": {"agree": 15, "disagree": 0}, "mean_difference": -0.103, "mean_absolute_difference_as_percent_of_the_mean_size": 10.2, "mean_absolute_difference_in_changes_between_members_as_percent_of_their_mean_size": 19.7}}}]}